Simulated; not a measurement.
{"material": "P6₃mc ZnO(11-20) on P6₃/mmc K₃P(10-10)", "family": "junctions of semiconductors and insulators", "design": {"substrate": "K3P", "film": "ZnO", "fit": 1}, "method": "One abrupt interface between two stoichiometric slabs in vacuum, at 0 K, with the film strained to the substrate. Indices are on the axes of each space group's standard setting. Each crystal was relaxed beforehand in r²SCAN+rVV10 in VASP. The learned potential PET-MAD ranked its faces and endings, and with D3 chose the arrangement, and but for magnetic metals and some other magnets set the film's thinning and inner displacements and each slab's far face, which DFT holds as they are. r²SCAN+rVV10 in our DFT code (PAW, 480 eV, dipole correction) relaxed up to 6 Å on each side of the interface, and the same atoms of each slab alone, for up to three pairs of endings. The values are those of the pair with the highest work of separation less the cost of its two cuts, which is the potential's less what the bare slabs gain in DFT. Band edges are those of the unstrained bulk crystals in HSE06, plus any spin–orbit shift from r²SCAN in VASP, lined up by the atoms' potentials in each slab's middle, and followed to the interface along any field there.", "check_against_measurements": {"summary": "The valence offsets were compared with published measurements on 103 pairs, whatever face was measured, and the conduction offsets on 40, many of them derived from measured gaps. They were 0.91 and 0.93 eV off (root mean square). Half of the valence offsets were within 0.38 eV, but 19 missed by over 1 eV, and the worst by 3.9 eV. Sorted afterwards, those with a face that is said to be made neutral by a partly filled plane, or with a warning of a field, did no better than predicting no change, and those with a gap of over 6 eV were about 1.2 eV off. The work and the dipole are unchecked. About a fifth of the library was added after this comparison: most of its magnets, ordered alloys and semimetals, every crystal of over 24 atoms, and those with Pr, Nd or a noble gas.", "properties": {"valence offset": {"bar": "missed, with a mean error in a change of 0.92 eV, against a bar of 0.35 and 1.76 for predicting no change", "least_change_taken_as_resolved": "0.95 eV"}, "conduction offset": {"bar": "missed, with a mean error in a change of 0.70 eV, against a bar of 0.35 and 1.42 for predicting no change", "least_change_taken_as_resolved": "0.95 eV"}}}, "warnings": ["Nothing tests how far the two crystals would react in time, or whether this interface could be grown. Other faces, endings or oxygen contents can give very different values."], "caution": "Some of these results are doubtful; see the notes after them.", "substrate": {"formula": "K3P", "space_group": "P6_3/mmc", "lattice_lengths_A": [5.642, 5.642, 9.967], "face": "(10-10)", "cells_in_the_ending": 1, "outer_planes_before_relaxing": "K, K₂P at 1.6 Å (the cut goes through a plane of K₂, and leaves it partly filled, with K)", "on_the_relaxed_bare_face": "each element's outermost atom lies at a depth of 0.0 Å for K and 1.8 Å for P", "hse06_gap_eV": 0.87, "r2scan_rvv10_gap_without_spin_orbit_coupling_eV": 0.59, "spin_orbit_coupling_included": false, "bare_ionisation_energy_eV": 2.45, "bare_electron_affinity_eV": 1.57}, "film": {"formula": "ZnO", "space_group": "P6_3mc", "lattice_lengths_A": [3.232, 3.232, 5.202], "face": "(11-20)", "cells_in_the_ending": 1, "outer_planes_before_relaxing": "Zn₂O₂, Zn₂O₂ at 1.6 Å", "on_the_relaxed_bare_face": "each element's outermost atom lies at a depth of 0.0 Å for O and 0.2 Å for Zn", "note": "The lattice lengths are the unstrained crystal's, and the bare levels the strained film's.", "hse06_gap_eV": 2.52, "r2scan_rvv10_gap_without_spin_orbit_coupling_eV": 1.19, "spin_orbit_coupling_included": true, "bare_ionisation_energy_eV": 7.15, "bare_electron_affinity_eV": 4.63}, "fit": "2 cells of ZnO(11-20) on 1 of K₃P(10-10), with [1-100] along [1-210], in 56.2 Å² and 152 atoms; the film is strained by +0.8% and −4.2% in the plane and +1.9% along its normal", "values": {"valence_offset_eV": -2.35, "conduction_offset_eV": -0.7, "work_of_separation_J_per_m2": 0.89, "shortest_distance_across_A": 2.24, "interface_dipole_eV": 2.35, "alignment": "staggered (type II), with the lower conduction edge in ZnO and the higher valence edge in K₃P"}, "standard_errors": {"valence_offset_eV": 0.2, "conduction_offset_eV": 0.2, "interface_dipole_eV": 0.2}, "definitions": {"valence_offset_eV": "The film's valence edge less the substrate's.", "conduction_offset_eV": "The film's conduction edge less the substrate's.", "work_of_separation_J_per_m2": "The energy to part the interface into two relaxed slabs, with the film still strained.", "shortest_distance_across_A": "The shortest distance between an atom of the substrate and one of the film.", "interface_dipole_eV": "How far joining raises the film's levels against the substrate's, from where a common vacuum level puts them.", "standard_errors": "Rough allowances for tied endings, a field in a slab, charge in r²SCAN's bands or a semimetal's gap on the k-mesh. They aren't statistical, and leave out the method's own error."}, "search": ["the learned potential PET-MAD, with D3's dispersion, relaxed 32 placings, and has a work of separation of 1.02 J/m² for this one", "K₃P ends, before relaxing and in one cell of its face, in K, K₂P at 1.6 Å (the cut goes through a plane of K₂, and leaves it partly filled, with K)", "ZnO ends, before relaxing and in one cell of its face, in Zn₂O₂, Zn₂O₂ at 1.6 Å"], "other_endings": [], "bonding": "shortest distance across 2.24 Å (Zn–P, the film's atom first); contacts within 1.17 times their covalent radii and 0.7 Å of both atoms' shortest: Zn–P 1.8 per nm² at 2.24 Å, O–K 8.9 per nm² at 2.56–3.11 Å, Zn–K 5.3 per nm² at 3.02–3.42 Å", "structure": {"cell_A": [[5.642, 0.0, 0.0], [0.0, 9.967, 0.0], [0.0, 0.0, 60.48]], "symbols": "K K K P K K P K K K K P K K P K K K K P K K P K K K K P K K P K K K K P K K P K Zn Zn O O Zn Zn O O Zn Zn O O Zn Zn O O Zn Zn O O Zn Zn O O Zn Zn O O Zn Zn O O Zn Zn O O Zn Zn O O Zn Zn O O Zn Zn O O Zn Zn O O Zn Zn O O Zn Zn O O Zn Zn O O Zn Zn O O Zn Zn O O Zn Zn O O Zn Zn O O Zn Zn O O Zn Zn O O Zn Zn O O Zn Zn O O Zn Zn O O Zn Zn O O Zn Zn O O Zn Zn O O", "substrate_atoms": 40, "positions_from_the_learned_potential_A": [[2.83, 7.48, 6.62], [5.64, 4.24, 8.14], [5.64, 0.74, 8.15], [5.63, 7.47, 8.39], [2.81, 5.77, 9.94], [2.82, 9.18, 9.95], [2.82, 2.49, 9.77], [0.0, 7.47, 11.61], [5.64, 2.49, 11.44], [2.82, 4.18, 13.18], [2.82, 0.81, 13.18], [2.82, 7.48, 13.18], [0.0, 5.79, 14.81], [0.0, 9.16, 14.81], [0.0, 2.49, 14.81], [2.82, 7.48, 16.43], [2.82, 2.49, 16.43], [5.64, 4.18, 18.06], [5.64, 0.81, 18.06], [5.64, 7.48, 18.06], [2.82, 5.79, 19.69], [2.82, 9.16, 19.69], [2.82, 2.49, 19.69], [5.64, 7.48, 21.32], [5.64, 2.49, 21.32], [2.82, 4.18, 22.95], [2.82, 0.81, 22.95], [2.82, 7.48, 22.95], [0.0, 5.79, 24.58], [0.0, 9.16, 24.58], [0.0, 2.49, 24.58], [2.83, 7.58, 26.38], [2.83, 2.82, 26.13], [0.25, 4.43, 28.28], [5.52, 0.92, 27.63], [0.01, 7.65, 27.84], [3.41, 5.88, 29.91], [2.31, 9.26, 29.92], [2.88, 2.67, 29.18], [5.22, 1.58, 31.08], [5.62, 7.89, 53.61], [4.15, 0.41, 53.6], [0.24, 1.07, 53.86], [3.88, 8.54, 53.86], [2.97, 8.01, 52.24], [1.15, 0.54, 52.24], [3.02, 1.06, 52.18], [1.1, 8.54, 52.18], [0.17, 8.01, 50.53], [3.95, 0.53, 50.53], [0.2, 1.05, 50.56], [3.92, 8.52, 50.56], [3.0, 8.01, 48.91], [1.11, 0.54, 48.91], [3.01, 1.06, 48.91], [1.11, 8.53, 48.91], [0.18, 8.01, 47.26], [3.93, 0.54, 47.26], [0.19, 1.06, 47.26], [3.93, 8.53, 47.26], [3.0, 8.01, 45.62], [1.11, 0.54, 45.61], [3.01, 1.06, 45.61], [1.11, 8.53, 45.62], [0.18, 8.01, 43.97], [3.93, 0.54, 43.97], [0.19, 1.06, 43.97], [3.93, 8.53, 43.97], [3.0, 8.01, 42.32], [1.11, 0.54, 42.32], [3.01, 1.06, 42.32], [1.11, 8.53, 42.32], [0.18, 8.01, 40.68], [3.93, 0.54, 40.67], [0.19, 1.06, 40.67], [3.93, 8.53, 40.68], [3.0, 8.01, 39.03], [1.11, 0.54, 39.03], [3.01, 1.06, 39.03], [1.11, 8.53, 39.03], [0.19, 8.0, 37.4], [3.93, 0.54, 37.4], [0.16, 1.07, 37.41], [3.95, 8.53, 37.4], [3.02, 8.0, 35.8], [1.12, 0.48, 35.85], [2.99, 1.02, 35.74], [1.11, 8.48, 35.7], [0.14, 7.95, 34.05], [3.94, 0.67, 34.06], [0.2, 1.02, 34.17], [3.96, 8.61, 34.13], [2.8, 7.76, 32.92], [1.5, 0.33, 33.03], [3.07, 1.0, 32.31], [1.14, 8.54, 32.43], [5.62, 2.9, 53.61], [4.15, 5.39, 53.6], [0.24, 6.05, 53.86], [3.88, 3.56, 53.86], [2.97, 3.03, 52.24], [1.15, 5.52, 52.24], [3.02, 6.05, 52.18], [1.1, 3.55, 52.18], [0.17, 3.02, 50.53], [3.95, 5.51, 50.53], [0.2, 6.03, 50.56], [3.92, 3.54, 50.56], [3.0, 3.03, 48.91], [1.11, 5.52, 48.91], [3.01, 6.04, 48.91], [1.11, 3.55, 48.91], [0.18, 3.03, 47.26], [3.93, 5.52, 47.26], [0.19, 6.04, 47.26], [3.93, 3.55, 47.26], [3.0, 3.03, 45.62], [1.11, 5.52, 45.61], [3.01, 6.04, 45.61], [1.11, 3.55, 45.62], [0.18, 3.03, 43.97], [3.93, 5.52, 43.97], [0.19, 6.04, 43.97], [3.93, 3.55, 43.97], [3.0, 3.03, 42.32], [1.11, 5.52, 42.32], [3.01, 6.04, 42.32], [1.11, 3.55, 42.32], [0.18, 3.03, 40.68], [3.93, 5.52, 40.67], [0.19, 6.04, 40.67], [3.93, 3.55, 40.68], [3.0, 3.03, 39.03], [1.11, 5.52, 39.03], [3.01, 6.04, 39.03], [1.11, 3.55, 39.03], [0.18, 3.05, 37.39], [3.93, 5.51, 37.38], [0.18, 6.03, 37.37], [3.93, 3.54, 37.38], [3.01, 3.01, 35.72], [1.16, 5.52, 35.78], [3.05, 6.03, 35.68], [1.13, 3.55, 35.74], [0.18, 3.0, 34.12], [4.02, 5.32, 34.07], [0.23, 5.99, 34.07], [3.95, 3.41, 34.08], [2.46, 2.67, 31.4], [1.4, 5.16, 32.8], [3.06, 5.98, 32.44], [0.96, 3.41, 32.35]], "relaxed_positions_A": [[2.83, 7.48, 6.62], [5.64, 4.24, 8.14], [5.64, 0.74, 8.15], [5.63, 7.47, 8.39], [2.81, 5.77, 9.94], [2.82, 9.18, 9.95], [2.82, 2.49, 9.77], [0.0, 7.47, 11.61], [5.64, 2.49, 11.44], [2.82, 4.18, 13.18], [2.82, 0.81, 13.18], [2.82, 7.48, 13.18], [0.0, 5.79, 14.81], [0.0, 9.16, 14.81], [0.0, 2.49, 14.81], [2.82, 7.48, 16.43], [2.82, 2.49, 16.43], [5.64, 4.18, 18.06], [5.64, 0.81, 18.06], [5.64, 7.48, 18.06], [2.82, 5.79, 19.69], [2.82, 9.16, 19.69], [2.82, 2.49, 19.69], [5.64, 7.48, 21.32], [5.64, 2.49, 21.32], [2.82, 4.18, 22.95], [2.82, 0.81, 22.95], [2.82, 7.48, 22.95], [0.0, 5.79, 24.58], [0.0, 9.16, 24.58], [0.0, 2.49, 24.58], [2.82, 7.57, 26.35], [2.83, 2.77, 26.12], [0.23, 4.4, 28.2], [5.51, 0.94, 27.61], [-0.01, 7.66, 27.88], [3.44, 5.9, 29.89], [2.3, 9.23, 29.88], [2.87, 2.68, 29.19], [5.21, 1.58, 31.03], [5.61, 7.87, 53.63], [4.14, 0.39, 53.62], [0.24, 1.05, 53.87], [3.88, 8.53, 53.87], [2.97, 8.0, 52.25], [1.14, 0.52, 52.25], [3.02, 1.05, 52.2], [1.09, 8.52, 52.2], [0.17, 7.99, 50.55], [3.95, 0.51, 50.55], [0.2, 1.03, 50.58], [3.92, 8.51, 50.58], [3.0, 8.0, 48.93], [1.11, 0.52, 48.92], [3.0, 1.04, 48.92], [1.11, 8.52, 48.93], [0.18, 8.0, 47.28], [3.93, 0.52, 47.28], [0.18, 1.04, 47.28], [3.93, 8.52, 47.28], [3.0, 8.0, 45.63], [1.11, 0.52, 45.63], [3.0, 1.04, 45.63], [1.11, 8.52, 45.63], [0.18, 8.0, 43.99], [3.93, 0.52, 43.99], [0.18, 1.04, 43.98], [3.93, 8.52, 43.99], [3.0, 8.0, 42.34], [1.11, 0.52, 42.34], [3.0, 1.04, 42.34], [1.11, 8.52, 42.34], [0.18, 8.0, 40.69], [3.93, 0.52, 40.69], [0.18, 1.04, 40.69], [3.93, 8.52, 40.69], [3.0, 8.0, 39.05], [1.11, 0.52, 39.05], [3.0, 1.04, 39.04], [1.11, 8.52, 39.05], [0.19, 7.99, 37.4], [3.92, 0.53, 37.4], [0.16, 1.06, 37.43], [3.95, 8.52, 37.42], [3.03, 8.0, 35.8], [1.11, 0.47, 35.87], [2.99, 1.01, 35.75], [1.11, 8.47, 35.72], [0.14, 7.95, 34.04], [3.94, 0.68, 34.07], [0.2, 1.03, 34.2], [3.95, 8.61, 34.15], [2.79, 7.79, 32.9], [1.49, 0.36, 33.02], [3.08, 1.0, 32.33], [1.13, 8.56, 32.44], [5.61, 2.89, 53.63], [4.14, 5.38, 53.62], [0.24, 6.04, 53.87], [3.88, 3.54, 53.87], [2.97, 3.01, 52.25], [1.14, 5.5, 52.25], [3.02, 6.03, 52.2], [1.09, 3.54, 52.2], [0.17, 3.01, 50.55], [3.95, 5.5, 50.55], [0.2, 6.02, 50.58], [3.92, 3.52, 50.58], [3.0, 3.01, 48.93], [1.11, 5.51, 48.92], [3.0, 6.02, 48.92], [1.11, 3.53, 48.93], [0.18, 3.01, 47.28], [3.93, 5.51, 47.28], [0.18, 6.02, 47.28], [3.93, 3.53, 47.28], [3.0, 3.01, 45.63], [1.11, 5.51, 45.63], [3.0, 6.02, 45.63], [1.11, 3.53, 45.63], [0.18, 3.01, 43.99], [3.93, 5.51, 43.99], [0.18, 6.02, 43.98], [3.93, 3.53, 43.99], [3.0, 3.01, 42.34], [1.11, 5.51, 42.34], [3.0, 6.02, 42.34], [1.11, 3.53, 42.34], [0.18, 3.01, 40.69], [3.93, 5.51, 40.69], [0.18, 6.02, 40.69], [3.93, 3.53, 40.69], [3.0, 3.01, 39.05], [1.11, 5.51, 39.05], [3.0, 6.02, 39.04], [1.11, 3.53, 39.05], [0.18, 3.04, 37.4], [3.92, 5.5, 37.38], [0.18, 6.02, 37.39], [3.92, 3.53, 37.4], [3.01, 3.01, 35.73], [1.15, 5.52, 35.78], [3.06, 6.03, 35.69], [1.13, 3.55, 35.77], [0.19, 3.01, 34.14], [4.01, 5.32, 34.05], [0.24, 5.99, 34.07], [3.95, 3.42, 34.12], [2.46, 2.68, 31.39], [1.4, 5.16, 32.75], [3.06, 6.0, 32.45], [0.97, 3.39, 32.38]], "largest_force_eV_per_A": 0.018}, "notes_on_the_results": {"warnings": ["K₃P's bare levels, and so the dipole, are those of its partly filled plane, and may be far from a real surface's. So may the line-up, where the crystals hardly bond.", "In r²SCAN's narrower gaps the two crystals' bands overlap, so charge that passes between them may make the offsets too small.", "The joined cell has rearranged, moving an atom of Zn in ZnO by 1.2 Å, and another search could end elsewhere."]}, "run_times": ["structure search with the learned potential PET-MAD and D3 (152 atoms): 344 s on 16 vCPUs (AMD EPYC).", "r²SCAN+rVV10 potentials and edges of a bulk crystal in our DFT code, 2 runs (4 to 8 atoms): 4 to 7 s each on 16 vCPUs (AMD EPYC).", "HSE06 band edges of a bulk crystal in our DFT code, 2 runs (4 to 8 atoms): 8 to 13 s each on 16 vCPUs (AMD EPYC, Intel Xeon).", "r²SCAN+rVV10 relaxation of a slab in our DFT code, 3 runs (40 to 152 atoms): 36 to 686 s each on 16 vCPUs (AMD EPYC).", "r²SCAN+rVV10 single point of a slab in our DFT code, 3 runs (40 to 152 atoms): 29 to 175 s each on 16 vCPUs (AMD EPYC)."]}